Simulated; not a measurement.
{"formula": "FrRa2Nb3O10", "space_group": "P4/mmm", "property": "orbital make-up of the electronic states", "method": {"name": "r²SCAN, with Löwdin's projections of the states", "program": "our DFT code", "known_error": "In our tests on 61 crystals, our DFT code and VASP agreed within 0.05 eV on a centre and 1 point on a share nine times in ten, but another choice of orbitals often changes a share by 10 to 60% of itself, and typically moves a centre by 0.1 eV, or by 0.3 for an early metal's d and 0.7 for a metal's p."}, "notes": ["Our DFT code projects the states on free atoms' orbitals, made orthogonal by Löwdin's method, and our own script averages over energy, so counts and shares are approximate.", "A shell's centre is the mean energy of the middle 80% of its filled states, over all its element's atoms, and its marks are the means around their 10% and 90% points. Its count includes its share of the bonds, so a formally empty shell has one too.", "What a shell has below the lowest energy that is counted, as in the 2s bands of N, O and F, is left out, so its count can be short.", "Energies are from the valence-band top, and states are counted down to −12 eV. A shell may have gaps between its marks, so its centre is a mean and needn't be a level. Weight in a distant band can pull a mark far out, and the centre too.", "The shares of the highest filled and the lowest empty state are means over any states that are degenerate with them. Those within 0.3 eV can differ, since a flatter band nearby can outweigh that state.", "The rest of the states lies in shells that aren't named, such as most elements' outer s, or in no orbital, as between the atoms. Most metals' empty p shells aren't projected on, so their neighbours' counts and shares take in part of that weight.", "The empty d shell of Ra is projected on for the shares, and not for the counts.", "The d shell of Ra is wide enough to take in part of the neighbours' states, so its weight in the filled states can be too high.", "The values leave out spin–orbit coupling.", "The remaining notes are on the crystal's structure and ground state.", "Nearly all the compounds of Fr and Ra from which the hull is built are copies of like elements' compounds, so a missing competing phase is likelier than usual.", "The gap in r²SCAN is typically 20 to 30% too narrow, by our tests.", "With spin–orbit coupling a gap in r²SCAN is usually too narrow, so it needn't be nearer the real one than the gap without."], "values": {"filled_shells": {"Nb 4d": {"electrons_per_atom": 2.6, "centre_eV": -3.46, "lower_mark_eV": -5.1, "upper_mark_eV": -2.2}, "O 2p": {"electrons_per_atom": 5.0, "centre_eV": -2.13, "lower_mark_eV": -4.3, "upper_mark_eV": -0.6}}, "shares_within_0.3_eV_of_the_valence_band_top_percent": {"O 2p": 95, "Ra 6d": 1, "Nb 4d": 1, "the rest": 4}, "shares_within_0.3_eV_of_the_conduction_band_bottom_percent": {"Nb 4d": 95, "O 2p": 4, "Ra 6d": 1, "the rest": 1}, "shares_of_the_highest_filled_state_percent": {"O 2p": 94, "Nb 4d": 1, "the rest": 5}, "shares_of_the_lowest_empty_state_percent": {"Nb 4d": 99, "Ra 6d": 1}}, "structure": {"cell": {"a": 3.99, "c": 16.306}, "sites": [["Fr", "1a", 0, 0, 0], ["Ra", "2g", 0, 0, 0.3567], ["Nb", "1d", 0.5, 0.5, 0.5], ["Nb", "2h", 0.5, 0.5, 0.2058], ["O", "2e", 0, 0.5, 0.5], ["O", "2h", 0.5, 0.5, 0.0986], ["O", "2h", 0.5, 0.5, 0.3792], ["O", "4i", 0, 0.5, 0.2302]], "relaxed_in": "r²SCAN", "starting_structure": "a guess, made by putting other elements into another crystal's structure, with its cell estimated from like compounds, by learned potentials and a fit to DFT's volumes"}, "ground_state": {"method": "r²SCAN", "program": "our DFT code", "energy_above_hull_meV_per_atom": 7, "magnetic_order": "none"}, "run_times": {"this_property": ["Our DFT code, r²SCAN single point with density of states, 2 runs (16 atoms, 147 k-points, 784-point k-mesh for the density of states): 24 to 33 s each on 16 vCPUs (Intel Xeon).", "Of these, the runs added for the analysis of the shells (methods run: r²SCAN) used 8.8 vCPU-minutes.", "Of these, the runs added for the analysis of the band edges (methods run: r²SCAN) used 6.4 vCPU-minutes.", "A calculation may also rest on runs that weren't added for it."]}}